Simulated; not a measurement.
{"formula": "La3IrSn3", "space_group": "C2/m", "property": "orbital make-up of the electronic states", "method": {"name": "r²SCAN, with Löwdin's projections of the states", "program": "our DFT code", "known_error": "In our tests on 61 crystals, our DFT code and VASP agreed within 0.05 eV on a centre and 1 point on a share nine times in ten, but another choice of orbitals often changes a share by 10 to 60% of itself, and typically moves a centre by 0.1 eV, or by 0.3 for an early metal's d and 0.7 for a metal's p."}, "notes": ["Our DFT code projects the states on free atoms' orbitals, made orthogonal by Löwdin's method, and our own script averages over energy, so counts and shares are approximate.", "A shell's centre is the mean energy of the middle 80% of its filled states, over all its element's atoms, and its marks are the means around their 10% and 90% points. Its count includes its share of the bonds, so a formally empty shell has one too.", "Energies are from the Fermi level, and states are counted down to −12 eV, or −17 for La 5d, Sn 5s and Sn 5p. A shell may have gaps between its marks, so its centre is a mean and needn't be a level. Weight in a distant band can pull a mark far out, and the centre too.", "Densities of states are of both spins, and are converged to about 5%, except beside narrow peaks and in dips. Those at the Fermi level are averaged over about 0.1 eV, so beside a steep edge they take in its tail.", "The rest of the states lies in shells that aren't named, such as most elements' outer s, or in no orbital, as between the atoms. Most metals' empty p shells aren't projected on, so their neighbours' counts and shares take in part of that weight.", "The d shell of La is wide enough to take in part of the neighbours' states, so its weight in the filled states and at the Fermi level can be too high.", "The f shell of La is empty in the free atom, so its count is mixed in from other states, and its weight in the filled states and at the Fermi level depends much on the projection.", "These states are calculated without spin–orbit coupling, which would split Ir 5d and Sn 5p.", "The remaining notes are on the crystal's structure and ground state.", "r²SCAN can give a metal moments that are too large, or that the real one lacks, and can choose the wrong order."], "caution": "The crystal's structure or ground state is in some doubt; see the notes after the results.", "values": {"filled_shells": {"La 5d": {"electrons_per_atom": 2.1, "centre_eV": -1.9, "lower_mark_eV": -6.1, "upper_mark_eV": -0.3}, "La 4f": {"electrons_per_atom": 0.1, "centre_eV": -1.47, "lower_mark_eV": -4.1, "upper_mark_eV": -0.2}, "Ir 5d": {"electrons_per_atom": 8.1, "centre_eV": -2.3, "lower_mark_eV": -3.5, "upper_mark_eV": -1.0}, "Sn 5s": {"electrons_per_atom": 1.4, "centre_eV": -7.43, "lower_mark_eV": -8.8, "upper_mark_eV": -4.3}, "Sn 5p": {"electrons_per_atom": 2.7, "centre_eV": -2.27, "lower_mark_eV": -4.8, "upper_mark_eV": -0.6}}, "states_at_the_fermi_level_per_eV_per_atom": 0.62, "mean_states_per_eV_per_atom_in_ranges_from_the_fermi_level": {"−1.5 to 0 eV": 0.74, "−0.3 to 0 eV": 0.68, "0 to 0.3 eV": 0.58, "0 to 1.5 eV": 0.69}, "shares_at_the_fermi_level_percent": {"La 5d": 48, "Sn 5p": 23, "Ir 5d": 14, "La 4f": 5, "Sn 5s": 2, "the rest": 8}, "states_at_the_fermi_level_per_eV_per_atom_of_its_element": {"La 5d": 0.69, "La 4f": 0.071, "Ir 5d": 0.61, "Sn 5s": 0.024, "Sn 5p": 0.33}}, "structure": {"cell": {"a": 11.689, "b": 4.666, "c": 15.626, "beta": 109.56}, "sites": [["La", "4i", 0.0203, 0, 0.3843], ["La", "4i", 0.1025, 0, 0.9223], ["La", "4i", 0.2447, 0, 0.2447], ["Ir", "4i", 0.2482, 0, 0.617], ["Sn", "4i", 0.3403, 0, 0.4676], ["Sn", "4i", 0.3839, 0, 0.9224], ["Sn", "4i", 0.4641, 0, 0.7608]], "relaxed_in": "r²SCAN", "starting_structure": "a guess, made by putting other elements into a known structure and scaling its cell"}, "ground_state": {"method": "r²SCAN", "program": "our DFT code", "energy_above_hull_meV_per_atom": 27, "magnetic_order": "antiferromagnetic", "kind_of_order_is_decided_in_this_method": false}, "notes_on_the_results": {"notes": ["Within 1.5 eV of the Fermi level the density of states, per eV and atom and averaged over about 0.1 eV, is highest (1.28) at the upper end of that range. Within 1.5 eV of the Fermi level it is lowest (0.47) at +0.90 eV.", "The remaining notes are on the crystal's structure and ground state.", "The magnetic order is undecided, since the lowest states are too close to rank with confidence."]}, "run_times": {"this_property": ["Our DFT code, r²SCAN single point with density of states (28 atoms, 192 k-points, 675-point k-mesh for the density of states, spin-polarised): 19 min on 16 vCPUs (Intel Xeon)."]}}